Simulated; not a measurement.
{"reaction": "GeCl4 + SiH4 → GeCl3SiH3 + HCl", "what": "Silylation in the gas: the SiH3 of SiH4 takes the place of Cl on Ge, and that leaves with its H.", "about": "One reaction of two uncharged molecules in the gas. The first is a precursor for atomic layer or chemical vapour deposition, a fragment of one or the product of its earlier exchanges, and the other a co-reactant, etchant, by-product or radical that it may meet. Such reactions run where doses overlap, and are only analogues of those on a surface. The reaction was listed by rule, so the same pair may react faster in another way, and its molecules may never have been made. Each is taken as a monomer, though some, such as BH3 and many of Al's, dimerise. Formulas show which atoms are joined, and no multiple bonds.", "method": {"program": "PySCF 2.15.1, in Gaussian basis sets with density fitting. Elements beyond Kr have scalar-relativistic core potentials, and lighter ones no relativity.", "search": "The learned potential OrbMol-v2 searched each molecule's shapes, conformers and spins. It sought the path from random guesses with the bonds half made, and by drawing the free molecules together, and followed each saddle down on both sides. Isomers of one complex are taken to interconvert freely.", "structures": "The lowest few forms of each molecule and the lowest path's saddles were relaxed in ωB97X-D3(BJ), in def2-TZVP with def2-SVP on C and H. So were that path's intermediates, and the reactants' complex and the deepest one where the potential binds them by over 34 kJ/mol, in one whole spin. That functional also gave the harmonic vibrations (by finite differences), the dipoles, the Mayer bond orders and the Hirshfeld charges, whose free atoms are spherical, spin-restricted Hartree–Fock ones.", "energies": "Single points on those structures in def2-TZVPD, with no counterpoise correction. ωB97M-V is the main method, and each molecule has the spin that is lowest in it. Open shells are unrestricted, and so is a singlet saddle, pair's complex or molecule with a partly filled d shell, where ωB97X-D3(BJ) finds that lower. Those states were tested for stability only in that functional, from which the others start. The d⁰ molecules of Cr, Ru and Os were tested too, unless a doubt says otherwise, but are taken as open shells only where all four functionals prefer that by 8 kJ/mol or more, since exact exchange favours it. Other singlet molecules are restricted and untested. r²SCAN has no exact exchange, and usually puts barriers too low. Spin–orbit coupling is left out, but for the levels of free O, OH and halogen atoms, which are from separate first-order PBE0 runs in our DFT code.", "CCSD(T)": "On restricted Hartree–Fock orbitals with a frozen core, in def2-TZVPP, plus MP2's change on going to def2-QZVPP. It isn't extrapolated to a complete basis. Transition metals' outer s and p shells, and the d shells of Ga to Br and In to I, are correlated in these valence bases with no counterpoise correction, which overbinds their saddles and complexes (by up to 26 kJ/mol, or 39%, in a few tests in MP2).", "thermal_terms": "Ideal gases at 1 bar, of rigid rotors with unscaled harmonic vibrations, each in one conformer. The entropy of modes under about 100 cm⁻¹ is damped by Grimme's formula. All the methods share these terms.", "rates": "Transition-state theory from the free reactants over each saddle, with Eckart's tunnelling. That is in series with their meeting, as hard spheres 5 Å across, and with the products' parting, by detailed balance with such a meeting (or for a single product, with its falling apart at kT/h). They're forward rates, in the limit of high pressure, with any complex in a steady state. An error of 10 kJ/mol changes one eightfold at 300 °C. The shared entropies' error can be tenfold too, and isn't in the spread."}, "known_errors": ["Against measurements on small molecules, ωB97M-V missed three of our five marks. Its reaction enthalpies are off by 7 kJ/mol on average (8%) in 27 cases with no transition metal, which passed, and by 20 (24%) in 14 with one, which missed. Its 16 rates of abstraction are off threefold on average, which passed. Its 12 other rates are off twentyfold, and their changes between like cases by 106%, which missed. The worst are its only two of transition metals: Ti(NMe2)4 with NH3 is ten million times too slow, for no known reason, and Fe(CO)4 with H2, which changes spin, 20,000 times too fast. Its 20 activation energies are off by 7 kJ/mol (42%), which missed. In that order CCSD(T), which lacks that Ti case, is off by 6%, 16%, elevenfold, eightfold and 21%. Four more cases have no calculated rate. Nearly all the rates are of silanes and germanes, and none is of Mo, W, Ru, Rh or Ir, nor of an exchange between centres, a silylation, an addition to an oxo or a transfer of O.", "In 47 random cases with a rate, most of them small, a separate search from other random starts gave one over ten times higher in 1 (2%), by 300,000 times, and over ten times lower in 2.", "DFT refines only the potential's lowest saddle for a stage, unless that fails. "], "molecules": {"GeCl4": {"spin": "singlet", "reacting_bonds": ["Ge–Cl 2.11 Å, order 1.12"], "charges_e": ["Ge +0.42"], "dipole_D": 0.0, "symmetry_number": 12}, "SiH4": {"spin": "singlet", "reacting_bonds": ["H–Si 1.48 Å, order 0.96"], "dipole_D": 0.0, "symmetry_number": 12}, "GeCl3SiH3": {"spin": "singlet", "reacting_bonds": ["Ge–Si 2.36 Å, order 0.87"], "charges_e": ["Ge +0.32"], "dipole_D": 2.91, "symmetry_number": 3}, "HCl": {"spin": "singlet", "reacting_bonds": ["H–Cl 1.28 Å, order 0.99"], "dipole_D": 1.26, "symmetry_number": 1}}, "reaction_enthalpy_at_298_K_kJ_mol": {"ωB97M-V": 36.2, "PW6B95-D3(BJ)": 32.5, "PBE0-D3(BJ)": 26.8, "r²SCAN-D4": 33.8, "CCSD(T)": 34.0, "range": "9.4 kJ/mol, 29% of their mean size", "signs": "agree"}, "of_which_zero_point_kJ_mol": -2.1, "reaction_entropy_at_298_K_J_mol_K": 21.9, "ωB97M-V_reaction_free_energy_at_1_bar_kJ_mol": {"100 °C": 28.4, "200 °C": 26.6, "300 °C": 24.7, "400 °C": 22.8}, "paths": [{"whole_spin": "singlet", "tries": 192, "path": "The lowest found. A lower one may exist.", "stages": [{"saddle_between": "the reactants' complex and the products' complex, by descents in DFT", "imaginary_mode_cm-1": "1090i", "enthalpy_over_the_free_reactants_at_298_K_kJ_mol": {"ωB97M-V": 243.9, "PW6B95-D3(BJ)": 227.9, "PBE0-D3(BJ)": 214.3, "r²SCAN-D4": 214.2, "CCSD(T)": 248.1, "range": "33.9 kJ/mol, 15% of their mean size", "signs": "agree"}, "of_which_zero_point_kJ_mol": -2.2, "entropy_at_298_K_J_mol_K": -124.4, "parting": ["Ge–Cl 2.55 Å, order 0.52", "H–Si 1.75 Å, order 0.35"], "forming": ["Ge–Si 2.67 Å, order 0.48", "H–Cl 1.71 Å, order 0.30"], "other_bonds_between_the_two": ["Ge–H 1.75 Å, order 0.25", "Cl–Si 3.44 Å, order 0.12"], "charge_on_the_first_reactants_atoms_e": -0.2, "structure_Å": "Cl 0.00 0.00 0.00; Ge 0.52 1.57 -1.43; Cl 0.46 0.47 -3.22; Cl 2.37 2.19 -0.63; Cl 0.40 3.73 -2.78; Si -1.75 2.52 -0.39; H -2.59 1.37 -0.76; H -2.36 3.80 -0.79; H -0.54 2.96 -1.57; H -1.28 2.55 1.01"}]}], "rates": {"°C": [100, 200, 300, 400], "log10_rate_constant_cm3_per_molecule_and_s": {"ωB97M-V": [-46.7, -39.5, -34.7, -31.3], "PW6B95-D3(BJ)": [-44.5, -37.7, -33.2, -30.0], "PBE0-D3(BJ)": [-42.6, -36.2, -32.0, -29.0], "r²SCAN-D4": [-42.6, -36.2, -32.0, -29.0], "CCSD(T)": [-47.3, -39.9, -35.1, -31.6], "range": [4.7, 3.7, 3.1, 2.6]}, "ωB97M-V_log10_chance_per_collision": [-37.3, -30.1, -25.4, -22.0], "ωB97M-V_limited_at_300_°C_by": "a saddle", "ωB97M-V_tunnelling_factor_at_the_highest_saddle": [2.4, 1.7, 1.4, 1.3]}, "run_times": ["search over shapes, conformers and spins, with the learned potential OrbMol-v2, 4 runs (2 to 8 atoms): 10 to 15 s each on 4 vCPUs (AMD EPYC, Intel Xeon).", "ωB97X-D3(BJ) relaxations and vibrations, and single points in four functionals, in PySCF, 2 runs (5 to 8 atoms): 176 to 248 s each on 8 vCPUs (AMD EPYC).", "ωB97X-D3(BJ) relaxations and vibrations, and single points in four functionals, in PySCF, 2 runs (2 to 5 atoms): 8 to 24 s each on 4 vCPUs (AMD EPYC).", "search for a reaction's path, with the learned potential OrbMol-v2, 2 runs (10 atoms): 193 to 353 s each on 16 vCPUs (AMD EPYC).", "ωB97X-D3(BJ) saddle search and vibrations, and single points in four functionals, in PySCF (10 atoms): 1,385 s on 8 vCPUs (AMD EPYC).", "CCSD(T) in a triple-zeta basis, and MP2 in that and a quadruple-zeta one, in PySCF (10 atoms): 1,049 s on 16 vCPUs (Intel Xeon).", "CCSD(T) in a triple-zeta basis, and MP2 in that and a quadruple-zeta one, in PySCF, 2 runs (5 to 8 atoms): 247 to 358 s each on 8 vCPUs (AMD EPYC).", "CCSD(T) in a triple-zeta basis, and MP2 in that and a quadruple-zeta one, in PySCF, 2 runs (2 to 5 atoms): 4 to 38 s each on 4 vCPUs (AMD EPYC)."]}